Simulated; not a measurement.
{"property": "segregation of a dopant, solute or vacancy to a planar fault", "host": "GaSb", "host_structure": "zinc-blende", "fault": "antiphase boundary on (1 1 0)", "guest": "Bi on a site of Sb, neutral", "series": ["Guests on sites of Sb at the antiphase boundary on (1 1 0) in zinc-blende GaSb"], "definition": "A segregation energy is that of the cell with the guest at a site, less that with it at the reference, 7.6 Å from the fault's middle. A negative one means that the fault binds the guest. The two elements change places across the boundary, so that as built like atoms bond, as many of each. The record is for this charge alone, which needn't be the stable one.", "method": "r²SCAN in VASP 6.6.1, with plane waves and PAW, in a fixed periodic cell of 128 sites, in which the faults lie 17 Å apart and the guest 10.6 Å from its images. The learned potential PET-MAD, which knows no charge, relaxed 16 starts, with the guest or its neighbours pushed off each site. r²SCAN relaxed every atom, from each ideal site, shaken and without symmetry. It took the PAW files Sb_GW, Ga and Bi_d, and our own optimiser moved the atoms. Any Bader charges are critic2's, on VASP's grid, and any moments are within the PAW spheres. The plane waves had a cutoff of 350 eV, with Gaussian smearing of 0.01 eV, and energies are taken to zero width. The k-mesh was 2×2×1, shifted off Γ. Each final structure was run with and without spin, unless it had closed shells and a gap of over 0.4 eV, and the lower state kept. HSE06 and PBEsol repeated the main sites as single points on r²SCAN's structures, at 350 and 350 eV. The structures were scaled by 0.999 for PBEsol, which brings the pure host to that functional's own volume. HSE06 began from r²SCAN's spin, at the one k-point (¼, ¼, ¼) and with a coarser grid for the orbitals, and its energies add r²SCAN's change from those to its own mesh and grid. There is no spin–orbit coupling, and no vibration or temperature. Neighbours are listed out to 3.24 Å, or to 1.22 times the nearest one's distance if that is more. The clean fault's and the perfect crystal's values are from smaller cells, with their own meshes and cutoffs.", "known_errors": "No segregation energy has been checked against a measurement. Wider or longer cells moved ten guests' energies by 0.003 eV (3%) on average, and at most by 0.019. A search with about three times the starts, and harder shakes, changed one of 32 cases drawn at random by over 0.01 eV: an interstitial H, by 0.08. None of those guests had a lone pair. Any checks and tests that are quoted were made in another program, our DFT code, on like cells. On 33 cases in semiconductors, the two programs' segregation energies differed on average by 0.005 eV (2%) in r²SCAN and 0.004 (2%) in HSE06, and at most by 0.04 of 1.5 eV.", "segregation_energy_on_the_site_nearest_the_fault's_middle_eV": {"r2SCAN": -0.07, "HSE06": -0.068, "PBEsol": -0.061}, "agreement": "The methods agree on the sign. They span 0.009, or 14% of their mean size.", "sites": [{"height_ang": -1.17, "segregation_energy_eV": {"r2SCAN": -0.07, "HSE06": -0.068, "PBEsol": -0.061}, "r2SCAN": {"without_the_guest": {"neighbours_ang": "3 Ga at 2.671, 1 Sb at 2.836"}, "neighbours_ang": "3 Ga at 2.734, 1 Sb at 2.906", "move_off_the_site_ang": 0.04, "bader_charge_e": -0.1, "gap_on_a_mesh_that_misses_the_band_edges_eV": 1.21}}, {"height_ang": -3.25, "segregation_energy_eV": {"r2SCAN": -0.003, "HSE06": -0.003, "PBEsol": -0.003}, "r2SCAN": {"without_the_guest": {"neighbours_ang": "3 Ga at 2.652, 1 Ga at 2.670"}, "neighbours_ang": "3 Ga at 2.710, 1 Ga at 2.730", "move_off_the_site_ang": 0.01, "bader_charge_e": -0.3, "gap_on_a_mesh_that_misses_the_band_edges_eV": 1.22}}, {"height_ang": -5.43, "segregation_energy_eV": {"r2SCAN": -0.003}, "r2SCAN": {"without_the_guest": {"neighbours_ang": "4 Ga at 2.656"}, "neighbours_ang": "4 Ga at 2.714", "move_off_the_site_ang": 0.0, "bader_charge_e": -0.3, "gap_on_a_mesh_that_misses_the_band_edges_eV": 1.22}}, {"height_ang": -7.6, "role": "the reference", "stands_at_eV": 0.0, "r2SCAN": {"without_the_guest": {"neighbours_ang": "4 Ga at 2.655"}, "neighbours_ang": "4 Ga at 2.713", "move_off_the_site_ang": 0.0, "bader_charge_e": -0.3, "gap_on_a_mesh_that_misses_the_band_edges_eV": 1.23}}], "relaxation_volume_at_the_reference_from_the_cell's_pressure_r2SCAN_ang3": 5.3, "clean_fault_r2SCAN": {"energy_mJ_per_m2": 201, "expansion_along_the_normal_ang": 0.016, "volume_for_each_site_ang3": 28.86}, "perfect_crystal_r2SCAN": {"space_group": "F-43m (216)", "unstrained_cell_to_which_the_indices_refer": {"a_ang": 6.133, "b_ang": 6.133, "c_ang": 6.133, "alpha": 90.0, "beta": 90.0, "gamma": 90.0}, "bulk_modulus_at_fixed_shape_and_sites_GPa": 54, "unstrained_gap_on_its_own_denser_mesh_eV": 0.44}, "structures_r2SCAN": {"about": "The atoms are those nearest the guest, in Å from it, with z along the fault's normal.", "cell_ang": [[8.673, -6.133, 0.0], [8.673, 6.133, 0.0], [0.0, 0.0, 34.724]], "at_a_height_of_-1.17_ang": ["Bi 0.000 0.000 0.000", "Ga -0.002 1.713 -2.127", "Ga 2.232 -1.565 0.222", "Ga -2.234 -1.563 0.221", "Sb 0.001 1.645 2.396", "Sb 2.174 -2.942 -2.061", "Sb -2.178 -2.943 -2.061", "Sb -0.002 0.115 -4.247", "Ga 2.179 -2.964 2.205", "Ga -2.184 -2.963 2.203", "Sb 4.354 0.035 0.031", "Sb -4.355 0.037 0.032", "Sb -2.179 3.214 -2.058", "Sb 2.176 3.215 -2.059", "Ga -2.162 3.187 2.197", "Ga 2.161 3.189 2.196", "Ga -0.002 0.002 4.487"], "at_the_reference": ["Bi 0.000 0.000 0.000", "Ga 2.212 -1.568 0.004", "Ga 0.000 1.562 2.219", "Ga -2.213 -1.569 0.004", "Ga 0.001 1.566 -2.217", "Sb -4.346 0.003 0.000", "Sb 4.347 0.000 0.001", "Sb 2.174 -3.077 -2.175", "Sb -2.176 3.077 -2.173", "Sb -2.175 3.075 2.181", "Sb 2.177 3.078 -2.175", "Sb -2.175 -3.078 -2.176", "Sb 2.175 3.077 2.182", "Sb 2.176 -3.079 2.183", "Sb 0.000 -0.003 -4.357", "Sb -2.176 -3.080 2.184", "Sb 0.000 0.017 4.370"]}, "run_times": ["r²SCAN relaxation of the perfect crystal, in VASP (2 atoms): 129 s on 16 vCPUs (AMD EPYC).", "a search of a boundary's structures on the learned potential PET-MAD (32 atoms): 47 s on 16 vCPUs (AMD EPYC).", "r²SCAN relaxation of a fault, with single points of it and of the perfect crystal, in VASP (32 atoms): 2,581 s on 32 vCPUs (AMD EPYC).", "a search of a guest's sites and forms on the learned potential PET-MAD (128 atoms): 43 s on 16 vCPUs (Intel Xeon).", "r²SCAN runs of the wide cell without a guest, in VASP, 2 runs (128 atoms): 412 to 2,312 s each on 32 vCPUs (AMD EPYC, Intel Xeon).", "r²SCAN relaxation and single point of a guest at one site, in VASP, 4 runs (128 atoms): 1,106 to 1,212 s each on 32 vCPUs (AMD EPYC, Intel Xeon).", "HSE06 single points on r²SCAN's structures, in VASP, 3 runs (128 atoms): 924 to 1,133 s each on 32 vCPUs (AMD EPYC, Intel Xeon).", "PBEsol search for the perfect crystal's volume, in VASP (2 atoms): 32 s on 16 vCPUs (AMD EPYC).", "PBEsol single points on r²SCAN's structures, in VASP, 3 runs (128 atoms): 143 to 159 s each on 32 vCPUs (Intel Xeon)."]}